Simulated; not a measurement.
{"series": "Competing phases: perovskite SrTiO₃ with 6 Ca for Sr in 8 formula units, made neutral, with its cations in a quasi-random order, stress-free", "what_changes": "what makes it neutral", "about": "These values are gathered from the members' own records, and the series may have further members that aren't given here. A pair of members is compared in the methods that have both. The methods disagree on it if two put it in opposite orders, each by more than any stated margin, and it's otherwise too close to tell if one is within that margin. Signs are counted likewise. A percentage is null where the mean size is within the margin. Agreement between methods doesn't show that they're right.", "quantities": [{"quantity": "its energy over the compounds into which it could split, in meV per formula unit", "methods_and_checks": ["DFT in VASP at 0 K, in small ordered cells, from structures that the learned potential PET-MAD proposed. Each functional has its own relaxations, but for HSE06, which is on the r²SCAN+rVV10 structures. For such cells it has no check against measurements. A doped cell is one arrangement in one shape of cell, either of which can decide the sign of a change."], "members": [{"member": "6 Hf for Ti", "note": "As the cell repeats, its remaining Sr and Ti atoms form endless rows of sites under 4 Å apart. ", "r²SCAN+rVV10": 103.5, "PBEsol": 94.7, "LDA": 105.7, "HSE06": 97.1}, {"member": "6 Zr for Ti", "note": "As the cell repeats, its remaining Sr and Ti atoms form endless rows of sites under 4 Å apart. ", "r²SCAN+rVV10": 110.1, "PBEsol": 97.6, "LDA": 109.9, "HSE06": 99.9}], "agreement": {"margin": 1.5, "all methods": {"on_each_member's_sign": {"agree": 2, "disagree": 0}, "on_each_pair's_order": {"agree": 1, "disagree": 0}}, "PBEsol against r²SCAN+rVV10": {"on_each_member's_sign": {"agree": 2, "disagree": 0}, "on_each_pair's_order": {"agree": 1, "disagree": 0}, "mean_difference": -10.6, "mean_absolute_difference_as_percent_of_the_mean_size": 10.0, "mean_absolute_difference_in_changes_between_members_as_percent_of_their_mean_size": 56.1}, "LDA against r²SCAN+rVV10": {"on_each_member's_sign": {"agree": 2, "disagree": 0}, "on_each_pair's_order": {"agree": 1, "disagree": 0}, "mean_difference": 1.0, "mean_absolute_difference_as_percent_of_the_mean_size": 1.1, "mean_absolute_difference_in_changes_between_members_as_percent_of_their_mean_size": 36.4}, "HSE06 against r²SCAN+rVV10": {"on_each_member's_sign": {"agree": 2, "disagree": 0}, "on_each_pair's_order": {"agree": 1, "disagree": 0}, "mean_difference": -8.3, "mean_absolute_difference_as_percent_of_the_mean_size": 7.8, "mean_absolute_difference_in_changes_between_members_as_percent_of_their_mean_size": 57.6}}}]}